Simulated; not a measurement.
{"formula": "Ca3Ir2Cu2Si4", "space_group": "Immm", "property": "orbital make-up of the electronic states", "method": {"name": "r²SCAN, with Löwdin's projections of the states", "program": "our DFT code", "known_error": "In our tests on 61 crystals, our DFT code and VASP agreed within 0.05 eV on a centre and 1 point on a share nine times in ten, but another choice of orbitals often changes a share by 10 to 60% of itself, and typically moves a centre by 0.1 eV, or by 0.3 for an early metal's d and 0.7 for a metal's p."}, "notes": ["Our DFT code projects the states on free atoms' orbitals, made orthogonal by Löwdin's method, and our own script averages over energy, so counts and shares are approximate.", "A shell's centre is the mean energy of the middle 80% of its filled states, over all its element's atoms, and its marks are the means around their 10% and 90% points. Its count includes its share of the bonds, so a formally empty shell has one too.", "Energies are from the Fermi level, and states are counted down to −12 eV, or −17 for Si 3p. A shell may have gaps between its marks, so its centre is a mean and needn't be a level. Weight in a distant band can pull a mark far out, and the centre too.", "Densities of states are of both spins, and are converged to about 5%, except beside narrow peaks and in dips. Those at the Fermi level are averaged over about 0.1 eV, so beside a steep edge they take in its tail.", "The rest of the states lies in shells that aren't named, such as most elements' outer s, or in no orbital, as between the atoms. Most metals' empty p shells aren't projected on, so their neighbours' counts and shares take in part of that weight.", "The empty d shell of Ca is projected on for the shares, and not for the counts.", "The d shell of Ca is wide enough to take in part of the neighbours' states, so its weight at the Fermi level can be too high.", "These states are calculated without spin–orbit coupling, which would split Ir 5d."], "values": {"filled_shells": {"Ir 5d": {"electrons_per_atom": 8.2, "centre_eV": -3.63, "lower_mark_eV": -6.2, "upper_mark_eV": -1.7}, "Cu 3d": {"electrons_per_atom": 9.8, "centre_eV": -3.48, "lower_mark_eV": -4.2, "upper_mark_eV": -2.7}, "Si 3p": {"electrons_per_atom": 3.4, "centre_eV": -3.26, "lower_mark_eV": -6.2, "upper_mark_eV": -0.7}}, "states_at_the_fermi_level_per_eV_per_atom": 0.3, "mean_states_per_eV_per_atom_in_ranges_from_the_fermi_level": {"−1.5 to 0 eV": 0.39, "−0.3 to 0 eV": 0.27, "0 to 0.3 eV": 0.36, "0 to 1.5 eV": 0.42}, "shares_at_the_fermi_level_percent": {"Si 3p": 38, "Ca 3d": 29, "Ir 5d": 11, "Cu 3d": 4, "the rest": 18}, "states_at_the_fermi_level_per_eV_per_atom_of_its_element": {"Ca 3d": 0.32, "Ir 5d": 0.18, "Cu 3d": 0.067, "Si 3p": 0.31}}, "structure": {"cell": {"a": 4.096, "b": 4.124, "c": 23.751}, "sites": [["Ca", "2a", 0, 0, 0], ["Ca", "4j", 0.5, 0, 0.1457], ["Ir", "4i", 0, 0, 0.2493], ["Cu", "4j", 0.5, 0, 0.4024], ["Si", "4i", 0, 0, 0.4506], ["Si", "4j", 0.5, 0, 0.3025]], "relaxed_in": "r²SCAN", "starting_structure": "a guess, made by putting other elements into another crystal's structure, and relaxing or resizing it with learned potentials"}, "ground_state": {"method": "r²SCAN", "program": "our DFT code", "energy_above_hull_meV_per_atom": 0, "magnetic_order": "none"}, "notes_on_the_results": {"notes": ["Within 1.5 eV of the Fermi level the density of states, per eV and atom and averaged over about 0.1 eV, is highest (0.59) at +1.30 eV. Within 1.5 eV of the Fermi level it is lowest (0.25) at −0.25 eV."]}, "run_times": {"this_property": ["Our DFT code, r²SCAN single point with density of states, 2 runs (11 atoms, 9×9×9 k-mesh, 16×16×16 k-mesh for the density of states): 51 to 54 s each on 16 vCPUs (AMD EPYC).", "Of these, the runs added for the analysis of the shells (methods run: r²SCAN) used 14 vCPU-minutes.", "Of these, the runs added for the analysis of the Fermi level (methods run: r²SCAN) used 14 vCPU-minutes.", "A calculation may also rest on runs that weren't added for it."]}}